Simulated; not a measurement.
{"title": "Ordered monolayers of R–Si(OH)₃ (R = octyl) on α-quartz SiO₂(10-10) with 7.6 vicinal silanols per nm²", "method": "Plane-wave PAW DFT in VASP 6.6.1, at 0 K with no vibrations. rev-vdW-DF2 relaxed the structures, and r²SCAN+rVV10, optB88-vdW and BEEF-vdW are single points on those. The three vdW-DFs use VASP's recommended PAW datasets at 500 eV, and r²SCAN+rVV10 harder ones at 600 eV. The single points have real-space projectors, a dipole correction and on a metal a finer mesh of k-points than the relaxations. Smearing is Gaussian, of 0.15 eV on a metal and otherwise 0.03, and energies are extrapolated to none. At each density, rigid molecules with extended chains were packed from random starts, the learned potential PET-MAD-S with D3 relaxed and varied the best of those, and DFT relaxed the lowest few. The free molecule is the lowest of up to four conformers, with its chain extended.", "known_errors": "This kind of calculation missed our marks against measured monolayers, each of which was compared at its measured density, or else at the one with the lowest energy per molecule. For 33 layers the change of work function was off by 0.5 to 0.6 eV (69 to 87%, by the functional), mostly too negative, which is about as poor as guessing one value. Only 8 of those were measured from a clean face, and there rev-vdW-DF2 was off by 0.4 eV (56%). The tilts of 22 were off by 23° (109%), mostly too large. The thicknesses of 13 were off by 18%, and the densities of 18 by 19%, both mostly too small. The energies are unchecked. A second, harder search of 55 random layers found a packing over 0.1 eV lower for 3 of them, by up to 0.3 eV (16%). It moved their changes of work function, which depend strongly on the packing, by about 0.14 eV (12%) on average, and by up to 1.6 eV. Finer k-points moved 16 layers' energies by at most 0.02 eV (0.3% on average). The layer is a perfect crystal with at most three molecules in its cell, on a flat face. So small a cell can space the heads unevenly, which overstates a layer's crowding. A real layer has disordered chains, domains and pinholes, and may rebuild the face, as thiolates do on Cu, Ag and Au by binding adatoms. The search started from the stated form of the head, with acidic protons free to move, so another form may be lower. No barrier to forming the layer, or to its falling apart, was calculated. The energies leave out the entropy that a gas loses on binding, and any solvent, so they don't by themselves say which density forms. Its silanols aren't condensed with each other, as a real silane layer's partly are.", "face": {"name": "α-quartz SiO₂(10-10) with 7.6 vicinal silanols per nm²", "made": "The slab was cut from the bulk crystal, with six planes of Si. Its lowest layers are held at the bulk's places, and their cut bonds are capped with OH. Its top was annealed with the learned potential PET-MAD-S 1.6, and r²SCAN+rVV10 then chose among several forms. It keeps the lattice constants of r²SCAN+rVV10, and was relaxed again in each layer's own cell."}, "molecule": {"formula": "C₈H₂₀O₃Si", "smiles": "O[Si](O)(O)CCCCCCCC", "R": "octyl"}, "equation": "O–H* + R–Si(OH)₃ → O–Si(OH)₂R* + H₂O", "notation": "* marks what is on the face, and a negative energy is downhill from the clean face and the gas. A tilt is from the face's normal, and the thickness runs from the clean face's highest atom to each molecule's highest, both other than H, and is averaged over the cell's molecules. The change of work function is that of the vacuum level over the face, against that under the slab. It leaves out band bending.", "layers": [{"molecules_per_nm²": 3.82, "area_per_molecule_Å²": 26.2, "molecules_in_the_cell": 1, "k_points": "4×3", "energy_of_the_equation_per_molecule_eV": {"rev-vdW-DF2": -1.2, "r²SCAN+rVV10": -1.26, "optB88-vdW": -1.59, "BEEF-vdW": -0.85}, "energy_per_area_in_rev-vdW-DF2_eV_per_nm²": -4.6, "change_of_work_function_eV": {"rev-vdW-DF2": -0.34, "r²SCAN+rVV10": -0.33, "optB88-vdW": -0.34, "BEEF-vdW": -0.35}, "tilt_of_each_tail_degrees": [48], "thickness_Å": 8.8, "gauche_bonds_within_the_cell's_tails": 0, "each_molecule's_bonds_to_the_face_Å": ["Si–O 1.71"], "packings_relaxed_with_the_potential": 80, "DFT's_other_packings_above_it_eV_per_molecule": [0.12, 0.18]}], "structure_of_one_layer": {"molecules_per_nm²": 3.82, "cell_Å": [[4.261, -2.353, 0.0], [2.599, 4.706, 0.0], [0.0, 0.0, 42.0]], "atoms_Å": ["Si 2.84 0.48 2.17 held", "O 4.24 1.07 2.73 held", "O 1.74 0.40 3.33 held", "O 2.33 3.49 3.90 held", "Si 5.00 1.33 4.12 held", "Si 1.14 -0.63 4.43 held", "O 4.76 2.84 4.66", "O 4.45 0.28 5.24", "O 0.93 0.14 5.84", "Si 4.99 -0.70 6.42", "O 2.17 2.19 6.96", "O 3.90 -0.73 7.63", "O 4.54 2.25 8.11", "Si 2.96 2.47 8.36", "Si 5.93 2.87 8.69", "O 2.73 4.01 8.84", "O 2.27 1.44 1.00 held", "H 1.33 1.63 1.06 held", "O 3.29 -0.99 1.61 held", "H 5.25 3.17 1.15 held", "O 2.40 1.51 9.56", "O 3.09 -1.05 10.11", "H 2.70 0.56 9.68", "Si -0.50 1.12 11.67", "O 0.88 2.02 11.64", "O -0.13 -0.47 11.81", "C -1.53 1.72 13.09", "C -2.42 0.63 13.72", "C -3.23 1.16 14.90", "C -4.27 0.17 15.43", "C -5.04 0.69 16.64", "C -6.11 -0.28 17.14", "C -6.87 0.23 18.37", "C -7.94 -0.75 18.86", "H 1.48 1.85 10.86", "H -0.83 -1.16 11.91", "H -2.14 2.59 12.80", "H -0.80 2.09 13.83", "H -3.11 0.22 12.97", "H -1.79 -0.21 14.07", "H -2.54 1.46 15.72", "H -3.75 2.10 14.60", "H -3.77 -0.78 15.69", "H -4.98 -0.08 14.61", "H -4.33 0.90 17.47", "H -5.51 1.66 16.39", "H -5.65 -1.26 17.38", "H -6.84 -0.48 16.32", "H -7.34 1.21 18.13", "H -6.15 0.43 19.18", "H -8.48 -0.35 19.73", "H -7.49 -1.71 19.15", "H -8.68 -0.96 18.07"]}, "run_times": ["rev-vdW-DF2 relaxation of a molecule in VASP, with the learned potential PET-MAD-S choosing the steps (32 atoms): 605 s on 32 vCPUs (AMD EPYC).", "single points of a molecule in VASP, in rev-vdW-DF2, optB88-vdW, BEEF-vdW (32 atoms): 441 s on 32 vCPUs (AMD EPYC).", "single points of a molecule in VASP, in r²SCAN+rVV10 (32 atoms): 290 s on 32 vCPUs (AMD EPYC).", "rev-vdW-DF2 relaxation of a molecule in VASP, with the learned potential PET-MAD-S choosing the steps (3 atoms): 206 s on 8 vCPUs (AMD EPYC).", "single points of a molecule in VASP, in rev-vdW-DF2, optB88-vdW, BEEF-vdW (3 atoms): 410 s on 8 vCPUs (AMD EPYC).", "single points of a molecule in VASP, in r²SCAN+rVV10 (3 atoms): 295 s on 8 vCPUs (AMD EPYC).", "search over packings with the learned potential PET-MAD-S and D3 (53 atoms): 256 s on 16 vCPUs (Intel Xeon).", "rev-vdW-DF2 relaxation in VASP, with the learned potential PET-MAD-S choosing the steps, 3 runs (53 atoms): 219 to 388 s each on 32 vCPUs (AMD EPYC, Intel Xeon).", "rev-vdW-DF2 relaxation in VASP, with the learned potential PET-MAD-S choosing the steps, 2 runs (24 atoms): 722 to 774 s each on 16 vCPUs (AMD EPYC).", "single points in VASP, in rev-vdW-DF2, optB88-vdW, BEEF-vdW (53 atoms): 372 s on 32 vCPUs (AMD EPYC).", "single points in VASP, in r²SCAN+rVV10, 2 runs (24 to 53 atoms): 208 to 237 s each on 32 vCPUs (AMD EPYC).", "single points in VASP, in rev-vdW-DF2, with spin (53 atoms): 184 s on 32 vCPUs (AMD EPYC).", "single points in VASP, in rev-vdW-DF2, optB88-vdW, BEEF-vdW (24 atoms): 318 s on 16 vCPUs (Intel Xeon)."]}